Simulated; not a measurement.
{"material": "R-3m Ba₃P₂O₈(0001) on P4₂/mnm TiO₂(101)", "family": "junctions of semiconductors and insulators", "design": {"substrate": "TiO2", "film": "Ba3P2O8", "fit": 1}, "method": "One abrupt interface between two stoichiometric slabs in vacuum, at 0 K, with the film strained to the substrate. Indices are on the axes of each space group's standard setting. Each crystal was relaxed beforehand in r²SCAN+rVV10 in VASP. The learned potential PET-MAD ranked its faces and endings, and with D3 chose the arrangement, and but for magnetic metals and some other magnets set the film's thinning and inner displacements and each slab's far face, which DFT holds as they are. r²SCAN+rVV10 in our DFT code (PAW, 480 eV, dipole correction) relaxed up to 6 Å on each side of the interface, and the same atoms of each slab alone, for up to three pairs of endings. The values are those of the pair with the highest work of separation less the cost of its two cuts, which is the potential's less what the bare slabs gain in DFT. Band edges are those of the unstrained bulk crystals in HSE06, plus any spin–orbit shift from r²SCAN in VASP, lined up by the atoms' potentials in each slab's middle, and followed to the interface along any field there.", "check_against_measurements": {"summary": "The valence offsets were compared with published measurements on 103 pairs, whatever face was measured, and the conduction offsets on 40, many of them derived from measured gaps. They were 0.91 and 0.93 eV off (root mean square). Half of the valence offsets were within 0.38 eV, but 19 missed by over 1 eV, and the worst by 3.9 eV. Sorted afterwards, those with a face that is said to be made neutral by a partly filled plane, or with a warning of a field, did no better than predicting no change, and those with a gap of over 6 eV were about 1.2 eV off. The work and the dipole are unchecked. About a fifth of the library was added after this comparison: most of its magnets, ordered alloys and semimetals, every crystal of over 24 atoms, and those with Pr, Nd or a noble gas.", "properties": {"valence offset": {"bar": "missed, with a mean error in a change of 0.92 eV, against a bar of 0.35 and 1.76 for predicting no change", "least_change_taken_as_resolved": "0.95 eV"}, "conduction offset": {"bar": "missed, with a mean error in a change of 0.70 eV, against a bar of 0.35 and 1.42 for predicting no change", "least_change_taken_as_resolved": "0.95 eV"}}}, "known_limit": "Our DFT code often warns that a k-mesh, which is shifted off Γ, lacks the crystal's symmetry. For 107 bulk crystals with that warning, the HSE06 gaps were within 0.1 eV of VASP's. Its effect on the slabs is untested.", "warnings": ["Nothing tests how far the two crystals would react in time, or whether this interface could be grown. Other faces, endings or oxygen contents can give very different values."], "caution": "Some of these results are doubtful; see the notes after them.", "substrate": {"formula": "TiO2", "space_group": "P4_2/mnm", "lattice_lengths_A": [4.587, 4.587, 2.957], "face": "(101)", "cells_in_the_ending": 1, "outer_planes_before_relaxing": "O₂, Ti₂ at 0.8 Å, O₂ at 1.5 Å, O₂ at 2.5 Å", "on_the_relaxed_bare_face": "each element's outermost atom lies at a depth of 0.0 Å for O and 0.8 Å for Ti", "hse06_gap_eV": 3.37, "r2scan_rvv10_gap_without_spin_orbit_coupling_eV": 2.21, "spin_orbit_coupling_included": false, "bare_ionisation_energy_eV": 7.54, "bare_electron_affinity_eV": 4.16}, "film": {"formula": "Ba3P2O8", "space_group": "R-3m", "lattice_lengths_A": [5.575, 5.575, 20.902], "face": "(0001)", "cells_in_the_ending": 1, "outer_planes_before_relaxing": "Ba, O₃ at 0.5 Å, P at 1.1 Å, BaO₂ at 2.6 Å", "on_the_relaxed_bare_face": "each element's outermost atom lies at a depth of 0.0 Å for Ba, 0.4 Å for O and 1.0 Å for P", "note": "The lattice lengths are the unstrained crystal's, and the bare levels the strained film's.", "hse06_gap_eV": 7.06, "r2scan_rvv10_gap_without_spin_orbit_coupling_eV": 5.98, "spin_orbit_coupling_included": true, "bare_ionisation_energy_eV": 4.96, "bare_electron_affinity_eV": -2.1}, "fit": "2 cells of Ba₃P₂O₈(0001) on 2 of TiO₂(101), with [1-210] along [10-1], in 50.1 Å² and 174 atoms; the film is strained by −2.1% and −5.0% in the plane and +3.1% along its normal", "values": {"valence_offset_eV": 2.08, "conduction_offset_eV": 5.77, "work_of_separation_J_per_m2": 0.4, "shortest_distance_across_A": 2.98, "interface_dipole_eV": -0.49, "alignment": "staggered (type II), with the lower conduction edge in TiO₂ and the higher valence edge in Ba₃P₂O₈"}, "standard_errors": {"valence_offset_eV": 0.2, "conduction_offset_eV": 0.2, "interface_dipole_eV": 0.2}, "definitions": {"valence_offset_eV": "The film's valence edge less the substrate's.", "conduction_offset_eV": "The film's conduction edge less the substrate's.", "work_of_separation_J_per_m2": "The energy to part the interface into two relaxed slabs, with the film still strained.", "shortest_distance_across_A": "The shortest distance between an atom of the substrate and one of the film.", "interface_dipole_eV": "How far joining raises the film's levels against the substrate's, from where a common vacuum level puts them.", "standard_errors": "Rough allowances for tied endings, a field in a slab, charge in r²SCAN's bands or a semimetal's gap on the k-mesh. They aren't statistical, and leave out the method's own error."}, "search": ["the learned potential PET-MAD, with D3's dispersion, relaxed 32 placings, and has a work of separation of 0.63 J/m² for this one", "TiO₂ ends, before relaxing and in one cell of its face, in O₂, Ti₂ at 0.8 Å, O₂ at 1.5 Å, O₂ at 2.5 Å", "Ba₃P₂O₈ ends, before relaxing and in one cell of its face, in Ba, O₃ at 0.5 Å, P at 1.1 Å, BaO₂ at 2.6 Å"], "other_endings": [], "bonding": "shortest distance across 2.98 Å (Ba–O, the film's atom first); contacts within 1.17 times their covalent radii and 0.7 Å of both atoms' shortest: Ba–O 8.0 per nm² at 2.98 Å, Ba–Ti 4.0 per nm² at 3.64–3.65 Å", "structure": {"cell_A": [[0.0, 5.458, 0.0], [-9.175, 0.0, 0.0], [0.0, 0.0, 56.0]], "symbols": "O O Ti Ti O O O O Ti Ti O O O O Ti Ti O O O O Ti Ti O O O O Ti Ti O O O O Ti Ti O O O O Ti Ti O O O O Ti Ti O O O O Ti Ti O O O O Ti Ti O O O O Ti Ti O O O O Ti Ti O O O O Ti Ti O O O O Ti Ti O O O O Ti Ti O O O O Ti Ti O O Ba O O O P O Ba O P O O O Ba Ba O O O P O Ba O P O O O Ba Ba O O O P O Ba O P O O O Ba Ba O O O P O Ba O P O O O Ba Ba O O O P O Ba O P O O O Ba Ba O O O P O Ba O P O O O Ba", "substrate_atoms": 96, "positions_from_the_learned_potential_A": [[-3.26, 4.52, 7.5], [-3.63, 1.8, 7.5], [-4.36, 0.34, 8.3], [-2.52, 3.07, 8.3], [-1.39, 1.43, 8.94], [-0.9, 4.16, 8.94], [-3.22, 2.94, 9.98], [-3.66, 0.21, 9.98], [-4.69, 4.09, 10.65], [-2.19, 1.36, 10.66], [-1.38, 5.3, 11.44], [-0.91, 2.57, 11.44], [-3.18, 1.35, 12.41], [-3.7, 4.08, 12.41], [-4.59, 2.55, 13.18], [-2.29, 5.28, 13.18], [-1.4, 3.73, 13.94], [-0.9, 1.0, 13.94], [-3.19, 5.24, 14.91], [-3.69, 2.51, 14.91], [-4.59, 0.95, 15.67], [-2.29, 3.68, 15.67], [-1.4, 2.12, 16.42], [-0.9, 4.85, 16.42], [-3.19, 3.63, 17.4], [-3.69, 0.91, 17.4], [-4.59, 4.81, 18.15], [-2.29, 2.08, 18.15], [-1.4, 0.52, 18.91], [-0.9, 3.25, 18.91], [-3.19, 2.03, 19.88], [-3.69, 4.76, 19.88], [-4.59, 3.2, 20.64], [-2.29, 0.48, 20.64], [-1.4, 4.4, 21.44], [-0.88, 1.67, 21.43], [-3.2, 0.46, 22.39], [-3.68, 3.19, 22.39], [-4.51, 1.68, 23.13], [-2.37, 4.41, 23.13], [-1.37, 2.81, 23.83], [-0.93, 0.08, 23.89], [-3.21, 4.29, 24.88], [-3.68, 1.57, 24.88], [-4.76, 5.38, 25.46], [-2.12, 2.65, 25.46], [-1.34, 1.25, 26.36], [-1.01, 3.94, 26.34], [-7.84, 4.52, 7.5], [-8.21, 1.8, 7.5], [-8.95, 0.34, 8.3], [-7.11, 3.07, 8.3], [-5.98, 1.43, 8.94], [-5.49, 4.16, 8.94], [-7.81, 2.94, 9.98], [-8.25, 0.21, 9.98], [-0.11, 4.09, 10.65], [-6.77, 1.36, 10.66], [-5.97, 5.3, 11.44], [-5.5, 2.57, 11.44], [-7.77, 1.35, 12.41], [-8.28, 4.08, 12.41], [0.0, 2.55, 13.18], [-6.88, 5.28, 13.18], [-5.98, 3.73, 13.94], [-5.49, 1.0, 13.94], [-7.78, 5.24, 14.91], [-8.28, 2.51, 14.91], [0.0, 0.95, 15.67], [-6.88, 3.68, 15.67], [-5.98, 2.12, 16.42], [-5.49, 4.85, 16.42], [-7.78, 3.63, 17.4], [-8.28, 0.91, 17.4], [0.0, 4.81, 18.15], [-6.88, 2.08, 18.15], [-5.98, 0.52, 18.91], [-5.49, 3.25, 18.91], [-7.78, 2.03, 19.88], [-8.28, 4.76, 19.88], [0.0, 3.2, 20.64], [-6.88, 0.48, 20.64], [-6.0, 4.4, 21.42], [-5.48, 1.67, 21.44], [-7.8, 0.45, 22.4], [-8.26, 3.18, 22.4], [-9.05, 1.66, 23.19], [-7.01, 4.39, 23.19], [-5.95, 2.81, 23.89], [-5.51, 0.07, 23.83], [-7.79, 4.33, 24.91], [-8.27, 1.6, 24.92], [-0.25, 5.39, 25.57], [-6.64, 2.66, 25.57], [-5.87, 1.21, 26.34], [-5.55, 3.98, 26.36], [-8.75, 5.34, 48.5], [-1.94, 1.13, 47.99], [-1.93, 4.1, 48.0], [-4.09, 5.34, 48.04], [-2.67, 5.34, 47.45], [-2.7, 5.33, 45.91], [-1.12, 2.61, 45.91], [-8.75, 5.34, 45.85], [-8.77, 5.34, 44.31], [-0.32, 4.09, 43.78], [-0.33, 1.14, 43.78], [-2.76, 2.6, 43.74], [-2.67, 5.34, 43.2], [-1.14, 2.61, 41.43], [-3.48, 3.86, 40.85], [-3.48, 1.35, 40.84], [-1.05, 5.35, 40.88], [-8.8, 5.34, 40.31], [-4.22, 2.61, 38.77], [-2.67, 5.34, 38.72], [-1.11, 2.61, 38.67], [-1.13, 2.61, 37.13], [-1.85, 1.36, 36.59], [-1.86, 3.86, 36.6], [-8.87, 2.6, 36.56], [-4.2, 2.61, 36.01], [-2.67, 5.34, 34.24], [-0.43, 3.86, 33.73], [-0.43, 1.36, 33.73], [-2.59, 2.61, 33.78], [-1.16, 2.61, 33.19], [-1.2, 2.61, 31.67], [-4.18, 2.62, 31.53], [-2.71, 5.33, 31.57], [-2.68, 5.34, 30.02], [-3.39, 4.09, 29.46], [-3.4, 1.13, 29.47], [-1.24, 5.35, 29.51], [-1.15, 2.61, 28.93], [-4.16, 2.61, 48.5], [-6.52, 3.86, 47.99], [-6.52, 1.37, 48.0], [-8.67, 2.61, 48.04], [-7.25, 2.61, 47.45], [-7.28, 2.6, 45.91], [-5.71, 5.34, 45.91], [-4.17, 2.61, 45.85], [-4.19, 2.61, 44.31], [-4.91, 1.36, 43.78], [-4.92, 3.86, 43.78], [-7.34, 5.33, 43.74], [-7.26, 2.61, 43.2], [-5.72, 5.34, 41.43], [-8.07, 1.13, 40.85], [-8.07, 4.08, 40.84], [-5.64, 2.62, 40.88], [-4.21, 2.61, 40.31], [-8.81, 5.34, 38.77], [-7.26, 2.61, 38.72], [-5.7, 5.34, 38.67], [-5.72, 5.34, 37.13], [-6.44, 4.09, 36.59], [-6.44, 1.14, 36.6], [-4.29, 5.33, 36.56], [-8.79, 5.34, 36.01], [-7.25, 2.61, 34.24], [-5.02, 1.14, 33.72], [-5.02, 4.09, 33.72], [-7.17, 5.34, 33.78], [-5.75, 5.34, 33.18], [-5.8, 5.34, 31.66], [-8.8, 5.34, 31.55], [-7.29, 2.61, 31.59], [-7.27, 2.61, 30.05], [-7.99, 1.37, 29.49], [-7.99, 3.86, 29.49], [-5.84, 2.61, 29.52], [-5.78, 5.34, 28.93]], "relaxed_positions_A": [[-3.26, 4.52, 7.5], [-3.63, 1.8, 7.5], [-4.36, 0.34, 8.3], [-2.52, 3.07, 8.3], [-1.39, 1.43, 8.94], [-0.9, 4.16, 8.94], [-3.22, 2.94, 9.98], [-3.66, 0.21, 9.98], [-4.69, 4.09, 10.65], [-2.19, 1.36, 10.66], [-1.38, 5.3, 11.44], [-0.91, 2.57, 11.44], [-3.18, 1.35, 12.41], [-3.7, 4.08, 12.41], [-4.59, 2.55, 13.18], [-2.29, 5.28, 13.18], [-1.4, 3.73, 13.94], [-0.9, 1.0, 13.94], [-3.19, 5.24, 14.91], [-3.69, 2.51, 14.91], [-4.59, 0.95, 15.67], [-2.29, 3.68, 15.67], [-1.4, 2.12, 16.42], [-0.9, 4.85, 16.42], [-3.19, 3.63, 17.4], [-3.69, 0.91, 17.4], [-4.59, 4.81, 18.15], [-2.29, 2.08, 18.15], [-1.4, 0.52, 18.91], [-0.9, 3.25, 18.91], [-3.19, 2.03, 19.88], [-3.69, 4.76, 19.88], [-4.59, 3.2, 20.64], [-2.29, 0.48, 20.64], [-1.4, 4.4, 21.42], [-0.89, 1.67, 21.4], [-3.2, 0.45, 22.37], [-3.68, 3.18, 22.37], [-4.53, 1.67, 23.13], [-2.36, 4.4, 23.13], [-1.38, 2.79, 23.83], [-0.92, 0.07, 23.89], [-3.21, 4.31, 24.85], [-3.68, 1.58, 24.85], [-4.75, 5.36, 25.47], [-2.13, 2.64, 25.47], [-1.32, 1.26, 26.33], [-1.03, 3.95, 26.31], [-7.84, 4.52, 7.5], [-8.21, 1.8, 7.5], [-8.95, 0.34, 8.3], [-7.11, 3.07, 8.3], [-5.98, 1.43, 8.94], [-5.49, 4.16, 8.94], [-7.81, 2.94, 9.98], [-8.25, 0.21, 9.98], [-0.11, 4.09, 10.65], [-6.77, 1.36, 10.66], [-5.97, 5.3, 11.44], [-5.5, 2.57, 11.44], [-7.77, 1.35, 12.41], [-8.28, 4.08, 12.41], [0.0, 2.55, 13.18], [-6.88, 5.28, 13.18], [-5.98, 3.73, 13.94], [-5.49, 1.0, 13.94], [-7.78, 5.24, 14.91], [-8.28, 2.51, 14.91], [0.0, 0.95, 15.67], [-6.88, 3.68, 15.67], [-5.98, 2.12, 16.42], [-5.49, 4.85, 16.42], [-7.78, 3.63, 17.4], [-8.28, 0.91, 17.4], [0.0, 4.81, 18.15], [-6.88, 2.08, 18.15], [-5.98, 0.52, 18.91], [-5.49, 3.25, 18.91], [-7.78, 2.03, 19.88], [-8.28, 4.76, 19.88], [0.0, 3.2, 20.64], [-6.88, 0.48, 20.64], [-5.99, 4.4, 21.4], [-5.48, 1.67, 21.42], [-7.79, 0.44, 22.38], [-8.26, 3.17, 22.38], [-9.06, 1.64, 23.19], [-6.99, 4.37, 23.19], [-5.96, 2.79, 23.89], [-5.5, 0.06, 23.83], [-7.8, 4.35, 24.88], [-8.26, 1.62, 24.89], [-0.23, 5.38, 25.59], [-6.66, 2.65, 25.59], [-5.86, 1.22, 26.31], [-5.57, 3.99, 26.33], [-8.75, 5.34, 48.55], [-1.93, 1.13, 48.03], [-1.93, 4.09, 48.04], [-4.08, 5.34, 48.08], [-2.66, 5.34, 47.5], [-2.69, 5.33, 45.96], [-1.12, 2.61, 45.95], [-8.75, 5.34, 45.89], [-8.77, 5.34, 44.36], [-0.32, 4.09, 43.82], [-0.32, 1.13, 43.82], [-2.75, 2.6, 43.79], [-2.67, 5.34, 43.24], [-1.13, 2.61, 41.47], [-3.48, 3.86, 40.89], [-3.48, 1.35, 40.89], [-1.05, 5.35, 40.92], [-8.79, 5.34, 40.35], [-4.22, 2.61, 38.82], [-2.66, 5.34, 38.76], [-1.11, 2.61, 38.71], [-1.12, 2.61, 37.18], [-1.85, 1.36, 36.64], [-1.85, 3.86, 36.64], [-8.87, 2.6, 36.61], [-4.2, 2.61, 36.06], [-2.66, 5.34, 34.29], [-0.43, 3.86, 33.71], [-0.43, 1.36, 33.71], [-2.59, 2.61, 33.75], [-1.16, 2.61, 33.18], [-1.19, 2.61, 31.65], [-4.2, 2.61, 31.56], [-2.69, 5.34, 31.53], [-2.68, 5.34, 29.99], [-3.39, 4.09, 29.44], [-3.4, 1.13, 29.44], [-1.24, 5.34, 29.45], [-1.16, 2.61, 28.98], [-4.16, 2.61, 48.55], [-6.52, 3.86, 48.03], [-6.52, 1.36, 48.04], [-8.67, 2.61, 48.08], [-7.25, 2.61, 47.5], [-7.28, 2.6, 45.96], [-5.71, 5.34, 45.95], [-4.16, 2.61, 45.89], [-4.18, 2.61, 44.36], [-4.9, 1.36, 43.82], [-4.91, 3.86, 43.82], [-7.34, 5.33, 43.79], [-7.25, 2.61, 43.24], [-5.72, 5.34, 41.47], [-8.07, 1.13, 40.89], [-8.06, 4.08, 40.89], [-5.63, 2.62, 40.92], [-4.2, 2.61, 40.35], [-8.81, 5.33, 38.82], [-7.25, 2.61, 38.76], [-5.69, 5.34, 38.71], [-5.71, 5.34, 37.18], [-6.43, 4.09, 36.64], [-6.44, 1.13, 36.64], [-4.28, 5.33, 36.61], [-8.78, 5.34, 36.06], [-7.25, 2.61, 34.29], [-5.01, 1.13, 33.7], [-5.01, 4.08, 33.7], [-7.17, 5.34, 33.75], [-5.74, 5.34, 33.18], [-5.79, 5.34, 31.64], [-8.79, 5.34, 31.56], [-7.28, 2.61, 31.53], [-7.26, 2.61, 29.99], [-7.99, 1.36, 29.44], [-7.98, 3.86, 29.43], [-5.83, 2.61, 29.45], [-5.77, 5.34, 28.98]], "largest_force_eV_per_A": 0.04}, "notes_on_the_results": {"warnings": ["In the slab of Ba₃P₂O₈, the elements' potentials have shifted from the bulk's by amounts that differ by 0.31 eV, and their mean places its edges.", "In r²SCAN's narrower gaps the two crystals' bands overlap, so charge that passes between them may make the offsets too small."]}, "run_times": ["structure search with the learned potential PET-MAD and D3 (174 atoms): 268 s on 16 vCPUs (Intel Xeon).", "r²SCAN+rVV10 potentials and edges of a bulk crystal in our DFT code, 2 runs (6 to 13 atoms): 4 to 5 s each on 16 vCPUs (AMD EPYC).", "HSE06 band edges of a bulk crystal in our DFT code, 2 runs (6 to 13 atoms): 6 to 21 s each on 16 vCPUs (AMD EPYC, Intel Xeon).", "r²SCAN+rVV10 relaxation of a slab in our DFT code, 3 runs (78 to 174 atoms): 83 to 617 s each on 16 vCPUs (AMD EPYC, Intel Xeon).", "r²SCAN+rVV10 single point of a slab in our DFT code, 3 runs (78 to 174 atoms): 28 to 158 s each on 16 vCPUs (AMD EPYC)."]}